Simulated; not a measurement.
{"formula": "Cs3TlGe2O7", "space_group": "C2/c", "property": "Bader charges", "method": {"name": "r²SCAN, with Bader's analysis of the density", "program": "our DFT code", "known_error": "In our tests on over 100 crystals, our DFT code's and VASP's mean charges of an element differed by 0.01 e in the median, and by about 0.3 e at most, in perchlorates, where our DFT code's match a calculation with all the electrons."}, "notes": ["Sites are numbered by element in the order of the structure's list, and are given only where an element's atoms differ by 0.05 e or more.", "A Bader charge is not an oxidation state: in a salt it's usually smaller, and in an alloy it also counts how the atoms share the space.", "Our own script averages the atoms' charges, and gives any maximum of the density on a bond between two like atoms of a non-metal or metalloid to those atoms.", "The values leave out spin–orbit coupling.", "The remaining notes are on the crystal's structure and ground state.", "The gap in r²SCAN is typically 20 to 30% too narrow, by our tests."], "structure": {"cell": {"a": 9.818, "b": 17.924, "c": 7.815, "beta": 126.63}, "sites": [["Cs", "4e", 0, 0.0031, 0.25], ["Cs", "8f", 0.2138, 0.1975, 0.7299], ["Tl", "4e", 0, 0.445, 0.25], ["Ge", "8f", 0.1748, 0.3953, 0.7504], ["O", "4e", 0, 0.6342, 0.25], ["O", "8f", 0.1258, 0.3638, 0.5044], ["O", "8f", 0.1396, 0.1417, 0.0368], ["O", "8f", 0.1861, 0.4946, 0.7485]], "relaxed_in": "r²SCAN", "starting_structure": "a guess, made by putting other elements into another crystal's structure, and relaxing or resizing it with learned potentials"}, "values": {"mean_charges_e": {"Cs": 0.88, "Tl": 1.53, "Ge": 2.4, "O": -1.28}, "charges_of_unlike_sites_e": {"O1": -1.36, "O2": -1.24, "O3": -1.33, "O4": -1.23}, "mean_basin_volumes_Å3": {"Cs": 36.4, "Tl": 18.5, "Ge": 8.1, "O": 18.0}}, "ground_state": {"method": "r²SCAN", "program": "our DFT code", "energy_above_hull_meV_per_atom": 0, "magnetic_order": "none"}, "notes_on_the_results": {"notes": ["The basins leave out 2% of the cell, where the density is under 0.001 electrons per bohr³."]}, "run_times": {"this_property": ["Our DFT code, r²SCAN single point with Bader charges (26 atoms, 75 k-points): 23 s on 16 vCPUs (Intel Xeon)."]}}